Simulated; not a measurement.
{"material": "P-4m2 AlGaAs₂(100) [zincblende (110)] on P-1 Nb₂Se₉(010)", "family": "junctions of semiconductors and insulators", "design": {"substrate": "Nb2Se9", "film": "AlGaAs2", "fit": 1}, "method": "One abrupt interface between two stoichiometric slabs in vacuum, at 0 K, with the film strained to the substrate. Indices are on the axes of each space group's standard setting. Each crystal was relaxed beforehand in r²SCAN+rVV10 in VASP. The learned potential PET-MAD ranked its faces and endings, and with D3 chose the arrangement, and but for magnetic metals and some other magnets set the film's thinning and inner displacements and each slab's far face, which DFT holds as they are. r²SCAN+rVV10 in our DFT code (PAW, 480 eV, dipole correction) relaxed up to 6 Å on each side of the interface, and the same atoms of each slab alone, for up to three pairs of endings. The values are those of the pair with the highest work of separation less the cost of its two cuts, which is the potential's less what the bare slabs gain in DFT. Band edges are those of the unstrained bulk crystals in HSE06, plus any spin–orbit shift from r²SCAN in VASP, lined up by the atoms' potentials in each slab's middle, and followed to the interface along any field there.", "check_against_measurements": {"summary": "The valence offsets were compared with published measurements on 103 pairs, whatever face was measured, and the conduction offsets on 40, many of them derived from measured gaps. They were 0.91 and 0.93 eV off (root mean square). Half of the valence offsets were within 0.38 eV, but 19 missed by over 1 eV, and the worst by 3.9 eV. Sorted afterwards, those with a face that is said to be made neutral by a partly filled plane, or with a warning of a field, did no better than predicting no change, and those with a gap of over 6 eV were about 1.2 eV off. The work and the dipole are unchecked. About a fifth of the library was added after this comparison: most of its magnets, ordered alloys and semimetals, every crystal of over 24 atoms, and those with Pr, Nd or a noble gas.", "properties": {"valence offset": {"bar": "missed, with a mean error in a change of 0.92 eV, against a bar of 0.35 and 1.76 for predicting no change", "least_change_taken_as_resolved": "0.95 eV"}, "conduction offset": {"bar": "missed, with a mean error in a change of 0.70 eV, against a bar of 0.35 and 1.42 for predicting no change", "least_change_taken_as_resolved": "0.95 eV"}}}, "warnings": ["Under this face, AlGaAs₂'s ordered cell has planes with unlike shares of Ga and Al, where a random alloy's are alike. So its bare levels and the values belong to this ordering and ending, and needn't be the alloy's.", "AlGaAs₂ is a small ordered cell, which stands for a crystal whose mixed atoms are usually disordered. Its gap and band edges may differ from a random one's by a few tenths of an eV.", "Nothing tests how far the two crystals would react in time, or whether this interface could be grown. Other faces, endings or oxygen contents can give very different values."], "caution": "Some of these results are doubtful; see the notes after them.", "substrate": {"formula": "Nb2Se9", "space_group": "P-1", "lattice_lengths_A": [8.204, 8.385, 8.469], "face": "(010)", "cells_in_the_ending": 1, "outer_planes_before_relaxing": "Se, Se at 0.6 Å, NbSe at 1.0 Å, Se₄ at 2.4 Å", "on_the_relaxed_bare_face": "each element's outermost atom lies at a depth of 0.0 Å for Se and 1.7 Å for Nb", "hse06_gap_eV": 1.49, "r2scan_rvv10_gap_without_spin_orbit_coupling_eV": 0.92, "spin_orbit_coupling_included": true, "bare_ionisation_energy_eV": 5.77, "bare_electron_affinity_eV": 4.29}, "film": {"formula": "AlGaAs2", "space_group": "P-4m2", "lattice_lengths_A": [3.996, 3.996, 5.672], "face": "(100)", "cells_in_the_ending": 1, "outer_planes_before_relaxing": "AlAs, GaAs at 2.0 Å", "on_the_relaxed_bare_face": "each element's outermost atom lies at a depth of 0.0 Å for As, 0.7 Å for Al and 2.1 Å for Ga", "note": "The lattice lengths are the unstrained crystal's, and the bare levels the strained film's.", "hse06_gap_eV": 1.75, "r2scan_rvv10_gap_without_spin_orbit_coupling_eV": 1.46, "spin_orbit_coupling_included": true, "bare_ionisation_energy_eV": 5.45, "bare_electron_affinity_eV": 3.7}, "fit": "6 cells of AlGaAs₂(100) on 2 of Nb₂Se₉(010), with [001] along [101], in 138.6 Å² and 276 atoms; the film is strained by +2.9% and −0.9% in the plane and −0.2% along its normal", "values": {"valence_offset_eV": 0.22, "conduction_offset_eV": 0.48, "work_of_separation_J_per_m2": 0.68, "shortest_distance_across_A": 2.41, "interface_dipole_eV": -0.11, "alignment": "staggered (type II), with the lower conduction edge in Nb₂Se₉ and the higher valence edge in AlGaAs₂"}, "standard_errors": {}, "definitions": {"valence_offset_eV": "The film's valence edge less the substrate's.", "conduction_offset_eV": "The film's conduction edge less the substrate's.", "work_of_separation_J_per_m2": "The energy to part the interface into two relaxed slabs, with the film still strained.", "shortest_distance_across_A": "The shortest distance between an atom of the substrate and one of the film.", "interface_dipole_eV": "How far joining raises the film's levels against the substrate's, from where a common vacuum level puts them."}, "search": ["the learned potential PET-MAD, with D3's dispersion, relaxed 32 placings of 2 pairs of endings, and has a work of separation of 0.65 J/m² for this one", "Nb₂Se₉ ends, before relaxing and in one cell of its face, in Se, Se at 0.6 Å, NbSe at 1.0 Å, Se₄ at 2.4 Å", "AlGaAs₂ ends, before relaxing and in one cell of its face, in AlAs, GaAs at 2.0 Å", "AlGaAs₂'s indices are on its ordered cell's axes, and its (100) is the (110) face of its parent zincblende"], "other_endings": ["in the same DFT with AlGaAs₂ ending in GaAs, AlAs at 2.0 Å, which ranks 0.22 J/m² behind: valence offset +0.28 eV, conduction offset +0.54 eV, dipole +0.06 eV and work of separation 0.46 J/m², with a bare ionisation energy of 5.56 eV for AlGaAs₂ and Ga–Se nearest across (its joined cell's furthest atom, of Se, moved 1.14 Å; less sure, for next to no gap in the joined cell and states deep in a bare slab's gap)"], "bonding": "shortest distance across 2.41 Å (As–Se, the film's atom first); contacts within 1.17 times their covalent radii and 0.7 Å of both atoms' shortest: As–Se 1.4 per nm² at 2.41–2.42 Å, Al–Se 4.3 per nm² at 2.42–2.64 Å, As–Nb 1.4 per nm² at 2.67–2.81 Å", "structure": {"cell_A": [[-7.569, 8.445, 0.0], [-8.839, -8.445, 0.0], [0.0, 0.0, 61.44]], "symbols": "Se Se Nb Se Se Se Se Se Nb Se Se Se Se Nb Se Se Se Se Se Nb Se Se Se Se Nb Se Se Se Se Se Nb Se Se Se Se Nb Se Se Se Se Se Nb Se Se Se Se Nb Se Se Se Se Se Nb Se Se Se Se Nb Se Se Se Se Se Nb Se Se Se Se Nb Se Se Se Se Se Nb Se Se Se Se Nb Se Se Se Se Se Nb Se Se Se Se Nb Se Se Se Se Se Nb Se Se Se Se Nb Se Se Se Se Se Nb Se Se Se Se Nb Se Se Se Se Se Nb Se Se Se Se Nb Se Se Se Se Se Nb Se Se Ga As Al As Ga As Al As Ga As Al As Ga As Al As Ga As Al As Ga As Al As Ga As Al As Ga As Al As Ga As Al As Ga As Al As Ga As Al As Ga As Al As Ga As Al As Ga As Al As Ga As Al As Ga As Al As Ga As Al As Ga As Al As Ga As Al As Ga As Al As Ga As Al As Ga As Al As Ga As Al As Ga As Al As Ga As Al As Ga As Al As Ga As Al As Ga As Al As Ga As Al As Ga As Al As Ga As Al As Ga As Al As Ga As Al As Ga As Al As Ga As Al As Ga As Al As", "substrate_atoms": 132, "positions_from_the_learned_potential_A": [[-11.12, -5.69, 6.72], [-13.13, -2.94, 7.52], [-10.68, -3.84, 8.37], [-9.07, -5.71, 7.83], [-10.58, -1.28, 8.63], [-4.76, 0.72, 9.32], [-5.64, 4.49, 9.17], [-14.99, -0.46, 9.23], [-12.89, -1.88, 9.95], [-8.56, -2.67, 9.24], [-11.58, -4.35, 10.53], [-7.14, 2.54, 11.41], [-1.3, 1.44, 11.51], [-5.86, 0.2, 11.61], [-11.86, -1.08, 12.3], [-4.66, 2.41, 12.38], [-13.82, -2.32, 12.38], [-8.35, -0.38, 12.5], [-10.02, -4.03, 13.63], [-8.92, -6.41, 13.77], [-5.71, 1.21, 14.13], [-7.35, 4.33, 14.74], [-2.16, 1.08, 15.09], [-3.81, 4.2, 15.71], [-10.07, -5.07, 16.06], [-8.97, -7.46, 16.2], [-10.01, -2.65, 17.34], [-12.74, -0.71, 17.45], [-4.86, 3.0, 17.46], [-5.86, 6.49, 17.53], [-12.51, -3.23, 18.24], [-8.82, -4.47, 18.3], [-11.23, -5.59, 18.43], [-6.8, 1.2, 19.67], [-1.01, 0.09, 19.81], [-13.72, -1.16, 19.86], [-11.53, -2.43, 20.57], [-4.33, 1.06, 20.64], [-4.65, 4.77, 20.65], [-7.38, 6.71, 20.77], [-9.7, -5.38, 21.9], [-7.95, 0.69, 22.04], [-13.58, -0.14, 22.4], [-7.03, 2.98, 23.01], [-10.04, -0.27, 23.36], [-3.48, 2.85, 23.97], [-9.75, -6.43, 24.33], [-7.37, 8.08, 24.47], [-9.68, -4.01, 25.61], [-12.41, -2.06, 25.72], [-4.53, 1.64, 25.73], [-5.54, 5.18, 26.03], [-12.14, -4.57, 26.53], [-7.88, 2.62, 26.59], [-2.06, 1.51, 26.69], [-14.73, -0.08, 27.84], [-9.29, -1.61, 28.56], [-13.23, -2.48, 28.27], [-11.08, -3.78, 28.84], [-11.64, -0.35, 28.61], [-4.21, 3.36, 28.89], [-6.48, 5.37, 29.97], [-9.83, -7.14, 30.41], [-15.51, -0.43, 30.12], [-12.81, -0.97, 30.55], [-6.39, 1.5, 31.27], [-10.49, 2.76, 6.72], [-4.92, -2.94, 7.52], [-10.05, 4.61, 8.37], [-8.44, 2.73, 7.83], [-2.38, -1.28, 8.63], [-12.96, 0.72, 9.32], [-6.28, -3.96, 9.17], [-6.79, -0.46, 9.23], [-4.68, -1.88, 9.95], [-7.93, 5.78, 9.24], [-10.95, 4.1, 10.53], [-7.77, -5.9, 11.41], [-9.5, 1.44, 11.51], [-14.06, 0.2, 11.61], [-3.65, -1.08, 12.3], [-12.86, 2.41, 12.38], [-5.62, -2.32, 12.38], [-7.71, 8.07, 12.5], [-9.39, 4.42, 13.63], [-8.28, 2.04, 13.77], [-13.91, 1.21, 14.13], [-7.99, -4.12, 14.74], [-10.37, 1.08, 15.09], [-4.45, -4.24, 15.71], [-9.44, 3.37, 16.06], [-8.33, 0.99, 16.2], [-9.38, 5.79, 17.34], [-4.54, -0.71, 17.45], [-13.06, 3.0, 17.46], [-6.5, -1.95, 17.53], [-4.31, -3.23, 18.24], [-8.18, 3.97, 18.3], [-10.59, 2.86, 18.43], [-15.0, 1.2, 19.67], [-9.21, 0.09, 19.81], [-5.52, -1.16, 19.86], [-3.32, -2.43, 20.57], [-12.53, 1.06, 20.64], [-5.29, -3.68, 20.65], [-8.02, -1.73, 20.77], [-9.06, 3.07, 21.9], [-8.59, -7.76, 22.04], [-5.38, -0.14, 22.4], [-7.66, -5.47, 23.01], [-1.83, -0.27, 23.36], [-11.69, 2.85, 23.97], [-9.11, 2.02, 24.33], [-8.0, -0.36, 24.47], [-9.05, 4.44, 25.61], [-4.21, -2.06, 25.72], [-12.73, 1.64, 25.73], [-6.18, -3.27, 25.86], [-11.53, 3.85, 26.47], [-8.51, -5.83, 26.6], [-10.2, 1.53, 26.67], [-6.23, -0.07, 27.85], [-8.76, 6.66, 29.56], [-5.07, -2.55, 28.15], [-10.57, 4.41, 28.85], [-3.38, -0.55, 29.17], [-12.59, 3.29, 28.78], [-7.46, -3.1, 29.18], [-9.22, 1.2, 30.35], [-7.41, -0.56, 30.01], [-4.94, -1.7, 30.61], [-7.72, -6.12, 30.8], [-5.33, -4.88, 54.04], [-8.43, 1.59, 54.72], [-9.25, 2.55, 52.6], [-11.67, 2.16, 52.49], [-12.63, 3.27, 50.5], [-8.33, 1.5, 50.54], [-9.25, 2.56, 48.52], [-11.67, 2.18, 48.52], [-12.62, 3.25, 46.53], [-8.32, 1.47, 46.53], [-9.25, 2.56, 44.54], [-11.67, 2.18, 44.54], [-12.62, 3.25, 42.54], [-8.32, 1.47, 42.54], [-9.25, 2.56, 40.55], [-11.67, 2.18, 40.55], [-12.62, 3.25, 38.56], [-8.32, 1.47, 38.56], [-9.23, 2.53, 36.52], [-11.66, 2.16, 36.59], [-12.63, 3.15, 34.56], [-8.32, 1.46, 34.49], [-9.45, 2.43, 32.48], [-11.94, 2.27, 32.44], [-9.11, -0.66, 54.04], [-4.65, -2.63, 54.72], [-5.46, -1.67, 52.6], [-7.88, -2.06, 52.49], [-8.84, -0.95, 50.5], [-4.55, -2.72, 50.54], [-5.46, -1.66, 48.52], [-7.88, -2.04, 48.52], [-8.84, -0.97, 46.53], [-4.54, -2.75, 46.53], [-5.46, -1.66, 44.54], [-7.88, -2.04, 44.54], [-8.84, -0.97, 42.54], [-4.54, -2.75, 42.54], [-5.46, -1.66, 40.55], [-7.88, -2.04, 40.55], [-8.84, -0.97, 38.56], [-4.54, -2.75, 38.56], [-5.5, -1.68, 36.6], [-7.91, -2.05, 36.54], [-8.79, -0.96, 34.48], [-4.47, -2.86, 34.73], [-5.47, -1.55, 33.03], [-7.79, -2.03, 32.43], [-2.38, -2.06, 54.04], [-5.48, 4.41, 54.72], [-6.3, 5.36, 52.6], [-8.72, 4.98, 52.49], [-9.68, 6.08, 50.5], [-5.39, 4.31, 50.54], [-6.3, 5.37, 48.52], [-8.72, 4.99, 48.52], [-9.67, 6.07, 46.53], [-5.37, 4.28, 46.53], [-6.3, 5.37, 44.54], [-8.72, 4.99, 44.54], [-9.67, 6.07, 42.54], [-5.37, 4.28, 42.54], [-6.3, 5.37, 40.55], [-8.72, 4.99, 40.55], [-9.67, 6.07, 38.56], [-5.37, 4.28, 38.56], [-6.29, 5.36, 36.52], [-8.7, 4.97, 36.58], [-9.62, 5.94, 34.51], [-5.38, 4.3, 34.49], [-6.61, 5.32, 32.58], [-8.97, 4.86, 32.45], [-6.17, 2.16, 54.04], [-1.7, 0.19, 54.72], [-2.52, 1.14, 52.6], [-4.93, 0.76, 52.49], [-5.9, 1.86, 50.5], [-1.6, 0.09, 50.54], [-2.52, 1.15, 48.52], [-4.94, 0.77, 48.52], [-5.89, 1.84, 46.53], [-1.59, 0.06, 46.53], [-2.52, 1.15, 44.54], [-4.94, 0.77, 44.54], [-5.89, 1.84, 42.54], [-1.59, 0.06, 42.54], [-2.52, 1.15, 40.55], [-4.94, 0.77, 40.55], [-5.89, 1.84, 38.56], [-1.59, 0.06, 38.56], [-2.54, 1.14, 36.55], [-4.95, 0.75, 36.61], [-5.89, 1.91, 34.67], [-1.64, 0.03, 34.54], [-2.31, 1.5, 32.66], [-4.72, 0.8, 32.83], [-8.27, -7.69, 54.04], [-11.38, -1.22, 54.72], [-12.19, -0.27, 52.6], [-14.61, -0.65, 52.49], [-15.57, 0.45, 50.5], [-11.28, -1.32, 50.54], [-12.19, -0.26, 48.52], [-14.61, -0.64, 48.52], [-15.57, 0.44, 46.53], [-11.27, -1.35, 46.53], [-12.19, -0.26, 44.54], [-14.61, -0.64, 44.54], [-15.57, 0.44, 42.54], [-11.27, -1.35, 42.54], [-12.19, -0.26, 40.55], [-14.61, -0.64, 40.55], [-15.57, 0.44, 38.56], [-11.27, -1.35, 38.56], [-12.17, -0.26, 36.56], [-14.6, -0.64, 36.58], [-15.66, 0.5, 34.68], [-11.24, -1.33, 34.55], [-12.44, -0.04, 32.86], [-14.83, -0.74, 32.73], [-12.06, -3.47, 54.04], [-7.59, -5.44, 54.72], [-8.41, -4.49, 52.6], [-10.83, -4.87, 52.49], [-11.79, -3.77, 50.5], [-7.5, -5.54, 50.54], [-8.41, -4.48, 48.52], [-10.83, -4.86, 48.52], [-11.78, -3.79, 46.53], [-7.48, -5.57, 46.53], [-8.41, -4.48, 44.54], [-10.83, -4.86, 44.54], [-11.78, -3.79, 42.54], [-7.48, -5.57, 42.54], [-8.41, -4.48, 40.55], [-10.83, -4.86, 40.55], [-11.78, -3.79, 38.56], [-7.48, -5.57, 38.56], [-8.45, -4.47, 36.59], [-10.87, -4.86, 36.56], [-11.76, -3.77, 34.52], [-7.51, -5.55, 34.63], [-8.49, -4.49, 32.64], [-10.91, -4.57, 32.42]], "relaxed_positions_A": [[-11.12, -5.69, 6.72], [-13.13, -2.94, 7.52], [-10.68, -3.84, 8.37], [-9.07, -5.71, 7.83], [-10.58, -1.28, 8.63], [-4.76, 0.72, 9.32], [-5.64, 4.49, 9.17], [-14.99, -0.46, 9.23], [-12.89, -1.88, 9.95], [-8.56, -2.67, 9.24], [-11.58, -4.35, 10.53], [-7.14, 2.54, 11.41], [-1.3, 1.44, 11.51], [-5.86, 0.2, 11.61], [-11.86, -1.08, 12.3], [-4.66, 2.41, 12.38], [-13.82, -2.32, 12.38], [-8.35, -0.38, 12.5], [-10.02, -4.03, 13.63], [-8.92, -6.41, 13.77], [-5.71, 1.21, 14.13], [-7.35, 4.33, 14.74], [-2.16, 1.08, 15.09], [-3.81, 4.2, 15.71], [-10.07, -5.07, 16.06], [-8.97, -7.46, 16.2], [-10.01, -2.65, 17.34], [-12.74, -0.71, 17.45], [-4.86, 3.0, 17.46], [-5.86, 6.49, 17.53], [-12.51, -3.23, 18.24], [-8.82, -4.47, 18.3], [-11.23, -5.59, 18.43], [-6.8, 1.2, 19.67], [-1.01, 0.09, 19.81], [-13.72, -1.16, 19.86], [-11.53, -2.43, 20.57], [-4.33, 1.06, 20.64], [-4.65, 4.77, 20.65], [-7.38, 6.71, 20.77], [-9.7, -5.38, 21.9], [-7.95, 0.69, 22.04], [-13.58, -0.14, 22.4], [-7.03, 2.98, 23.01], [-10.04, -0.27, 23.36], [-3.48, 2.85, 23.97], [-9.75, -6.43, 24.33], [-7.37, 8.08, 24.47], [-9.68, -4.01, 25.61], [-12.41, -2.06, 25.72], [-4.53, 1.64, 25.73], [-5.55, 5.14, 26.03], [-12.13, -4.61, 26.48], [-7.85, 2.62, 26.59], [-2.06, 1.49, 26.7], [-15.38, -0.56, 27.99], [-9.4, -1.62, 28.41], [-13.41, -2.39, 28.37], [-11.16, -3.6, 28.87], [-11.92, -0.26, 28.39], [-4.32, 3.35, 28.75], [-6.35, 5.26, 30.21], [-10.07, -7.17, 30.22], [-15.74, -0.53, 30.42], [-12.97, -0.64, 30.45], [-6.53, 1.5, 31.26], [-10.49, 2.76, 6.72], [-4.92, -2.94, 7.52], [-10.05, 4.61, 8.37], [-8.44, 2.73, 7.83], [-2.38, -1.28, 8.63], [-12.96, 0.72, 9.32], [-6.28, -3.96, 9.17], [-6.79, -0.46, 9.23], [-4.68, -1.88, 9.95], [-7.93, 5.78, 9.24], [-10.95, 4.1, 10.53], [-7.77, -5.9, 11.41], [-9.5, 1.44, 11.51], [-14.06, 0.2, 11.61], [-3.65, -1.08, 12.3], [-12.86, 2.41, 12.38], [-5.62, -2.32, 12.38], [-7.71, 8.07, 12.5], [-9.39, 4.42, 13.63], [-8.28, 2.04, 13.77], [-13.91, 1.21, 14.13], [-7.99, -4.12, 14.74], [-10.37, 1.08, 15.09], [-4.45, -4.24, 15.71], [-9.44, 3.37, 16.06], [-8.33, 0.99, 16.2], [-9.38, 5.79, 17.34], [-4.54, -0.71, 17.45], [-13.06, 3.0, 17.46], [-6.5, -1.95, 17.53], [-4.31, -3.23, 18.24], [-8.18, 3.97, 18.3], [-10.59, 2.86, 18.43], [-15.0, 1.2, 19.67], [-9.21, 0.09, 19.81], [-5.52, -1.16, 19.86], [-3.32, -2.43, 20.57], [-12.53, 1.06, 20.64], [-5.29, -3.68, 20.65], [-8.02, -1.73, 20.77], [-9.06, 3.07, 21.9], [-8.59, -7.76, 22.04], [-5.38, -0.14, 22.4], [-7.66, -5.47, 23.01], [-1.83, -0.27, 23.36], [-11.69, 2.85, 23.97], [-9.11, 2.02, 24.33], [-8.0, -0.36, 24.47], [-9.05, 4.44, 25.61], [-4.21, -2.06, 25.72], [-12.73, 1.64, 25.73], [-6.18, -3.29, 25.77], [-11.55, 3.86, 26.47], [-8.5, -5.84, 26.58], [-10.18, 1.56, 26.69], [-6.48, -0.1, 27.84], [-9.12, 6.75, 31.2], [-5.17, -2.51, 28.08], [-10.59, 4.59, 28.83], [-3.68, -0.39, 29.03], [-12.56, 3.38, 28.83], [-7.62, -3.12, 29.08], [-9.4, 1.21, 30.31], [-7.6, -0.55, 30.03], [-5.1, -1.59, 30.51], [-7.9, -6.24, 30.73], [-5.28, -4.81, 54.05], [-8.38, 1.66, 54.73], [-9.2, 2.62, 52.61], [-11.62, 2.23, 52.51], [-12.58, 3.34, 50.51], [-8.28, 1.57, 50.55], [-9.2, 2.63, 48.54], [-11.62, 2.25, 48.54], [-12.57, 3.32, 46.54], [-8.27, 1.54, 46.54], [-9.2, 2.63, 44.55], [-11.62, 2.25, 44.55], [-12.57, 3.32, 42.56], [-8.27, 1.54, 42.56], [-9.2, 2.63, 40.56], [-11.62, 2.25, 40.56], [-12.57, 3.32, 38.57], [-8.27, 1.54, 38.57], [-9.2, 2.59, 36.54], [-11.63, 2.23, 36.59], [-12.57, 3.23, 34.56], [-8.29, 1.56, 34.46], [-9.42, 2.45, 32.39], [-11.89, 2.42, 32.41], [-9.06, -0.59, 54.05], [-4.6, -2.56, 54.73], [-5.41, -1.61, 52.61], [-7.83, -1.99, 52.51], [-8.79, -0.88, 50.51], [-4.5, -2.66, 50.55], [-5.41, -1.6, 48.54], [-7.83, -1.98, 48.54], [-8.79, -0.9, 46.54], [-4.49, -2.69, 46.54], [-5.41, -1.6, 44.55], [-7.83, -1.98, 44.55], [-8.79, -0.9, 42.56], [-4.49, -2.69, 42.56], [-5.41, -1.6, 40.56], [-7.83, -1.98, 40.56], [-8.79, -0.9, 38.57], [-4.49, -2.69, 38.57], [-5.43, -1.62, 36.6], [-7.86, -1.96, 36.54], [-8.74, -0.9, 34.47], [-4.43, -2.78, 34.68], [-5.47, -1.51, 32.95], [-7.82, -2.02, 32.41], [-2.33, -1.99, 54.05], [-5.44, 4.48, 54.73], [-6.25, 5.43, 52.61], [-8.67, 5.05, 52.51], [-9.63, 6.15, 50.51], [-5.34, 4.38, 50.55], [-6.25, 5.44, 48.54], [-8.67, 5.06, 48.54], [-9.63, 6.13, 46.54], [-5.32, 4.35, 46.54], [-6.25, 5.44, 44.55], [-8.67, 5.06, 44.55], [-9.63, 6.13, 42.56], [-5.32, 4.35, 42.56], [-6.25, 5.44, 40.56], [-8.67, 5.06, 40.56], [-9.63, 6.13, 38.57], [-5.32, 4.35, 38.57], [-6.24, 5.44, 36.56], [-8.66, 5.03, 36.6], [-9.59, 6.12, 34.62], [-5.25, 4.31, 34.6], [-6.24, 5.37, 32.66], [-8.64, 4.9, 32.7], [-6.12, 2.23, 54.05], [-1.65, 0.25, 54.73], [-2.47, 1.21, 52.61], [-4.89, 0.83, 52.51], [-5.85, 1.93, 50.51], [-1.55, 0.16, 50.55], [-2.47, 1.22, 48.54], [-4.89, 0.84, 48.54], [-5.84, 1.91, 46.54], [-1.54, 0.13, 46.54], [-2.47, 1.22, 44.55], [-4.89, 0.84, 44.55], [-5.84, 1.91, 42.56], [-1.54, 0.13, 42.56], [-2.47, 1.22, 40.56], [-4.89, 0.84, 40.56], [-5.84, 1.91, 38.57], [-1.54, 0.13, 38.57], [-2.48, 1.23, 36.57], [-4.9, 0.81, 36.62], [-5.85, 1.93, 34.67], [-1.62, 0.16, 34.51], [-2.35, 1.51, 32.54], [-4.77, 0.84, 32.77], [-8.22, -7.62, 54.05], [-11.33, -1.15, 54.73], [-12.14, -0.2, 52.61], [-14.56, -0.58, 52.51], [-15.52, 0.52, 50.51], [-11.23, -1.25, 50.55], [-12.14, -0.19, 48.54], [-14.56, -0.57, 48.54], [-15.52, 0.5, 46.54], [-11.22, -1.28, 46.54], [-12.14, -0.19, 44.55], [-14.56, -0.57, 44.55], [-15.52, 0.5, 42.56], [-11.22, -1.28, 42.56], [-12.14, -0.19, 40.56], [-14.56, -0.57, 40.56], [-15.52, 0.5, 38.57], [-11.22, -1.28, 38.57], [-12.12, -0.2, 36.56], [-14.56, -0.58, 36.59], [-15.63, 0.57, 34.71], [-11.18, -1.26, 34.53], [-12.3, 0.07, 32.82], [-14.66, -0.69, 32.85], [-12.01, -3.4, 54.05], [-7.54, -5.38, 54.73], [-8.36, -4.42, 52.61], [-10.78, -4.81, 52.51], [-11.74, -3.7, 50.51], [-7.45, -5.47, 50.55], [-8.36, -4.41, 48.54], [-10.78, -4.79, 48.54], [-11.73, -3.72, 46.54], [-7.43, -5.5, 46.54], [-8.36, -4.41, 44.55], [-10.78, -4.79, 44.55], [-11.73, -3.72, 42.56], [-7.43, -5.5, 42.56], [-8.36, -4.41, 40.56], [-10.78, -4.79, 40.56], [-11.73, -3.72, 38.57], [-7.43, -5.5, 38.57], [-8.38, -4.4, 36.59], [-10.79, -4.79, 36.58], [-11.65, -3.73, 34.54], [-7.46, -5.48, 34.6], [-8.51, -4.5, 32.61], [-10.93, -4.53, 32.39]], "largest_force_eV_per_A": 0.071}, "notes_on_the_results": {"warnings": ["The slab of Nb₂Se₉ carries a field, by which its levels are put 0.16 eV lower at the interface than in its middle. The values are less sure for that.", "Alone, the slab of Nb₂Se₉ has states deep in its gap, as a face that isn't fully reconstructed does. Its bare levels, the dipole and the work may therefore be far from a real surface's, and so may the line-up where the crystals hardly bond.", "The joined cell has next to no gap in r²SCAN, so the offsets depend on how the states there are filled.", "The joined cell has rearranged, moving an atom of Se in Nb₂Se₉ by 3.3 Å, and another search could end elsewhere.", "The crystals have begun to react or mix, and the values include that. These atoms have lost at least half of their shortest bonds to their own crystal, and are bonded to the other: 2 Se of Nb₂Se₉ (from Se to As) and 1 Se of Nb₂Se₉ (from Se to Al)."]}, "run_times": ["structure search with the learned potential PET-MAD and D3 (276 atoms): 640 s on 16 vCPUs (AMD EPYC).", "r²SCAN+rVV10 potentials and edges of a bulk crystal in our DFT code, 2 runs (4 to 22 atoms): 7 to 24 s each on 16 vCPUs (AMD EPYC, Intel Xeon).", "HSE06 band edges of a bulk crystal in our DFT code (22 atoms): 25 s on 60 vCPUs (AMD EPYC).", "HSE06 band edges of a bulk crystal in our DFT code (4 atoms): 9 s on 16 vCPUs (AMD EPYC).", "r²SCAN+rVV10 relaxation of a slab in our DFT code, 2 runs (276 atoms): 1,287 to 1,884 s each on 60 vCPUs (AMD EPYC, Intel Xeon).", "r²SCAN+rVV10 single point of a slab in our DFT code, 2 runs (276 atoms): 440 to 705 s each on 60 vCPUs (AMD EPYC).", "r²SCAN+rVV10 relaxation of a slab in our DFT code, 3 runs (132 to 144 atoms): 170 to 457 s each on 16 vCPUs (AMD EPYC).", "r²SCAN+rVV10 single point of a slab in our DFT code, 3 runs (132 to 144 atoms): 102 to 208 s each on 16 vCPUs (AMD EPYC, Intel Xeon).", "r²SCAN+rVV10 relaxation of a slab in our DFT code, with no result as it stopped with an error, 4 runs: 387 to 651 s each on 16 vCPUs (AMD EPYC).", "r²SCAN+rVV10 single point of a slab in our DFT code, with no result as it stopped with an error, 4 runs: 364 to 607 s each on 16 vCPUs (AMD EPYC, Intel Xeon)."]}